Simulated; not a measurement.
{"formula": "CsGeH", "space_group": "P2_1/m", "property": "band gap", "method": {"name": "HSE06, without phonons or spin–orbit coupling, but for the values that name the coupling", "program": "dft", "known_error": "In our tests on 27 semiconductors to which it gave under 1 eV, HSE06 missed the measured gap by 0.2 eV on average."}, "notes": ["HSE06's band edges were sought on its k-mesh, at points where the ground state's bands lie at or near their edges, and where its own levels pointed to a narrower gap. So a place that symmetry doesn't fix is usually taken from those bands, and is only rough.", "Coordinates of k are in the reciprocal axes of the conventional cell."], "structure": {"cell": {"a": 5.475, "b": 4.185, "c": 7.521, "beta": 109.32}, "sites": [["Cs", "2e", 0.1659, 0.25, 0.307], ["Ge", "2e", 0.4253, 0.25, 0.89], ["H", "2e", 0.1456, 0.25, 0.9149]], "relaxed_in": "r²SCAN+rVV10", "starting_structure": "a guess, made by putting other elements into a known structure and scaling its cell"}, "values": {"band_gap_eV": 0.97, "gap_type": "indirect", "valence_top_at": "zone-boundary point k = (0.5, 0, 0)", "conduction_bottom_at": "near k = (0.12, 0, 0.29)", "least_direct_gap_eV": 1.42, "least_direct_gap_at": "near k = (0.28, 0, 0.21)", "band_gap_with_spin_orbit_eV": 0.97}, "ground_state": {"method": "r²SCAN+rVV10", "program": "dft", "energy_above_hull_meV_per_atom": 17, "band_gap_eV": 0.7, "magnetic_order": "none"}, "notes_on_the_results": {"notes": ["Spin–orbit coupling doesn't change the gap in r²SCAN on this structure, and so is taken not to change HSE06's."]}, "run_times": {"this_property": ["HSE06 single point with band energies (6 atoms, 96 k-points, bands at 6 k-points): 11 s on 16 vCPUs (Intel Xeon).", "r²SCAN single point, 2 runs (6 atoms): 6 s (60 k-points) and 16 s (240 k-points) on 4 vCPUs (Intel Xeon).", "r²SCAN single point with band energies (6 atoms, 150 k-points, bands at 229 k-points): 6 s on 16 vCPUs (Intel Xeon).", "r²SCAN single point with band energies (6 atoms, 150 k-points, bands at 40 k-points): 10 s on 4 vCPUs (Intel Xeon).", "r²SCAN+SOC single point with band energies (6 atoms, 96 k-points, with a search for the band edges over many further k-points): 5 s on 16 vCPUs (AMD EPYC).", "Together these used 8.0 vCPU-minutes.", "Of these, the runs added for a study of the band edges with spin–orbit coupling (methods run: r²SCAN, r²SCAN+SOC) used 5.1 vCPU-minutes.", "A calculation may also rest on runs that weren't added for it."]}}